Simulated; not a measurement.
{"formula": "Pd3AuSn6", "space_group": "R-3m", "property": "orbital make-up of the electronic states", "method": {"name": "r²SCAN, with Löwdin's projections of the states", "program": "our DFT code", "known_error": "In our tests on 61 crystals, our DFT code and VASP agreed within 0.05 eV on a centre and 1 point on a share nine times in ten, but another choice of orbitals often changes a share by 10 to 60% of itself, and typically moves a centre by 0.1 eV, or by 0.3 for an early metal's d and 0.7 for a metal's p."}, "notes": ["Our DFT code projects the states on free atoms' orbitals, made orthogonal by Löwdin's method, and our own script averages over energy, so counts and shares are approximate.", "A shell's centre is the mean energy of the middle 80% of its filled states, over all its element's atoms, and its marks are the means around their 10% and 90% points. Its count includes its share of the bonds, so a formally empty shell has one too.", "Energies are from the Fermi level, and states are counted down to −12 eV, or −17 for Sn 5s and Sn 5p. A shell may have gaps between its marks, so its centre is a mean and needn't be a level. Weight in a distant band can pull a mark far out, and the centre too.", "Densities of states are of both spins, and are converged to about 5%, except beside narrow peaks and in dips. Those at the Fermi level are averaged over about 0.1 eV, so beside a steep edge they take in its tail.", "The rest of the states lies in shells that aren't named, such as most elements' outer s, or in no orbital, as between the atoms. Most metals' empty p shells aren't projected on, so their neighbours' counts and shares take in part of that weight.", "These states are calculated without spin–orbit coupling, which would split Au 5d and Sn 5p."], "structure": {"cell": {"a": 4.419, "c": 39.393}, "sites": [["Pd", "3a", 0, 0, 0], ["Pd", "6c", 0, 0, 0.43], ["Au", "3b", 0, 0, 0.5], ["Sn", "6c", 0, 0, 0.073], ["Sn", "6c", 0, 0, 0.2032], ["Sn", "6c", 0, 0, 0.36]], "relaxed_in": "r²SCAN", "starting_structure": "a guess, made by putting other elements into another crystal's structure, and relaxing or resizing it with learned potentials"}, "values": {"filled_shells": {"Pd 4d": {"electrons_per_atom": 9.3, "centre_eV": -3.74, "lower_mark_eV": -5.5, "upper_mark_eV": -2.3}, "Au 5d": {"electrons_per_atom": 9.6, "centre_eV": -4.88, "lower_mark_eV": -5.9, "upper_mark_eV": -3.2}, "Sn 5s": {"electrons_per_atom": 1.5, "centre_eV": -7.3, "lower_mark_eV": -9.9, "upper_mark_eV": -1.7}, "Sn 5p": {"electrons_per_atom": 2.5, "centre_eV": -3.48, "lower_mark_eV": -7.5, "upper_mark_eV": -0.7}}, "states_at_the_fermi_level_per_eV_per_atom": 0.34, "mean_states_per_eV_per_atom_in_ranges_from_the_fermi_level": {"−1.5 to 0 eV": 0.41, "−0.3 to 0 eV": 0.34, "0 to 0.3 eV": 0.32, "0 to 1.5 eV": 0.38}, "shares_at_the_fermi_level_percent": {"Sn 5p": 58, "Pd 4d": 16, "Sn 5s": 16, "Au 5d": 3, "the rest": 7}, "states_at_the_fermi_level_per_eV_per_atom_of_its_element": {"Pd 4d": 0.18, "Au 5d": 0.1, "Sn 5s": 0.087, "Sn 5p": 0.33}}, "ground_state": {"method": "r²SCAN", "program": "our DFT code", "energy_above_hull_meV_per_atom": 3, "magnetic_order": "none"}, "notes_on_the_results": {"notes": ["Within 1.5 eV of the Fermi level the density of states, per eV and atom and averaged over about 0.1 eV, is highest (0.54) at −1.45 eV. Within 1.5 eV of the Fermi level it is lowest (0.32) at +0.20 eV."]}, "run_times": {"this_property": ["Our DFT code, r²SCAN single point with density of states (10 atoms, 9×9×9 k-mesh, 17×17×17 k-mesh for the density of states): 46 s on 16 vCPUs (AMD EPYC)."]}}